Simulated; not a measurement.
{"series": "Adsorption of the methylaluminium chlorides on 4H-SiC(000-1), with one H on each top C atom, beyond DFT", "what_changes": "the number of Cl", "about": "These values are gathered from the members' own records, and the series may have further members that aren't given here. A pair of members is compared in the methods that have both. The methods disagree on it if two put it in opposite orders, each by more than any stated margin, and it's otherwise too close to tell if one is within that margin. Signs are counted likewise. A percentage is null where the mean size is within the margin. Agreement between methods doesn't show that they're right.", "quantities": [{"quantity": "adsorption energy, in eV", "methods_and_checks": ["Plane-wave PAW DFT, with one adsorbate in a periodic slab's cell. A learned potential proposed the poses, r²SCAN+rVV10 relaxed the best, and the other functionals took its lowest structure, which they relaxed again on metals and left as it was elsewhere, so another form may be lower in them. Each value is for the lowest structure found in which the adsorbate stays whole, counted from the clean slab and the free adsorbate, and is negative for binding. A member that reacted in every start, or in effect in its lowest structure, is missing. Reactions weren't searched for and no barrier was calculated, so a member with no remark on a lower product may be only metastable too. Members can also differ in their cell, as each one's coverage shows, and unlike surfaces in their slab's thickness and in how fully they're ended. The methods beyond DFT are single points on r²SCAN+rVV10's structures. The RPA takes the whole slab and PBEsol's orbitals, and rSE adds renormalised single excitations. A CCSD(T)-corrected value is RPA+rSE's on the slab, or failing that r²SCAN+rVV10's, plus CCSD(T)'s difference from it on a capped cluster."], "members": [{"member": "AlMe3", "note": "1.0 per nm²; no bond to the surface; counted from the monomer, though its vapour can be largely dimers; in r²SCAN+rVV10 its class is unchecked against measurements; in CCSD(T) its class is unchecked against measurements; a value beyond DFT has a doubt", "CCSD(T)-corrected": -0.38, "RPA+rSE": -0.41, "RPA": -0.3, "r²SCAN+rVV10": -0.45, "rev-vdW-DF2": -0.42, "RPBE-D3": -0.52, "HSE06-D3": -0.59, "ωB97M-V": -0.54}, {"member": "AlMe2Cl", "note": "1.0 per nm²; no bond to the surface; counted from the monomer, though its vapour can be largely dimers; in r²SCAN+rVV10 its class is unchecked against measurements; in CCSD(T) its class is unchecked against measurements; a value beyond DFT has a doubt", "CCSD(T)-corrected": -0.38, "RPA+rSE": -0.41, "RPA": -0.3, "r²SCAN+rVV10": -0.44, "rev-vdW-DF2": -0.42, "RPBE-D3": -0.51, "HSE06-D3": -0.6, "ωB97M-V": -0.53}, {"member": "AlCl3", "note": "1.0 per nm²; Al partly bonded to the surface's H at 2.14 Å; counted from the monomer, though its vapour can be largely dimers; in r²SCAN+rVV10 its class is unchecked against measurements; in CCSD(T) its class is unchecked against measurements; a value beyond DFT has a doubt", "CCSD(T)-corrected": -0.39, "RPA+rSE": -0.45, "RPA": -0.3, "r²SCAN+rVV10": -0.47, "rev-vdW-DF2": -0.45, "RPBE-D3": -0.53, "HSE06-D3": -0.67, "ωB97M-V": -0.52}], "agreement": {"margin": 0.05, "all methods": {"on_each_member's_sign": {"agree": 3, "disagree": 0}, "on_each_pair's_order": {"agree": 0, "disagree": 0, "too_close_to_tell": 3}}, "RPA+rSE against CCSD(T)-corrected": {"on_each_member's_sign": {"agree": 3, "disagree": 0}, "on_each_pair's_order": {"agree": 0, "disagree": 0, "too_close_to_tell": 3}, "mean_difference": -0.04, "mean_absolute_difference_as_percent_of_the_mean_size": 10.4, "mean_absolute_difference_in_changes_between_members_as_percent_of_their_mean_size": null}, "RPA against CCSD(T)-corrected": {"on_each_member's_sign": {"agree": 3, "disagree": 0}, "on_each_pair's_order": {"agree": 0, "disagree": 0, "too_close_to_tell": 3}, "mean_difference": 0.0833, "mean_absolute_difference_as_percent_of_the_mean_size": 21.7, "mean_absolute_difference_in_changes_between_members_as_percent_of_their_mean_size": null}, "r²SCAN+rVV10 against CCSD(T)-corrected": {"on_each_member's_sign": {"agree": 3, "disagree": 0}, "on_each_pair's_order": {"agree": 0, "disagree": 0, "too_close_to_tell": 3}, "mean_difference": -0.07, "mean_absolute_difference_as_percent_of_the_mean_size": 18.3, "mean_absolute_difference_in_changes_between_members_as_percent_of_their_mean_size": null}, "rev-vdW-DF2 against CCSD(T)-corrected": {"on_each_member's_sign": {"agree": 3, "disagree": 0}, "on_each_pair's_order": {"agree": 0, "disagree": 0, "too_close_to_tell": 3}, "mean_difference": -0.0467, "mean_absolute_difference_as_percent_of_the_mean_size": 12.2, "mean_absolute_difference_in_changes_between_members_as_percent_of_their_mean_size": null}, "RPBE-D3 against CCSD(T)-corrected": {"on_each_member's_sign": {"agree": 3, "disagree": 0}, "on_each_pair's_order": {"agree": 0, "disagree": 0, "too_close_to_tell": 3}, "mean_difference": -0.137, "mean_absolute_difference_as_percent_of_the_mean_size": 35.7, "mean_absolute_difference_in_changes_between_members_as_percent_of_their_mean_size": null}, "HSE06-D3 against CCSD(T)-corrected": {"on_each_member's_sign": {"agree": 3, "disagree": 0}, "on_each_pair's_order": {"agree": 0, "disagree": 0, "too_close_to_tell": 3}, "mean_difference": -0.237, "mean_absolute_difference_as_percent_of_the_mean_size": 61.7, "mean_absolute_difference_in_changes_between_members_as_percent_of_their_mean_size": null}, "ωB97M-V against CCSD(T)-corrected": {"on_each_member's_sign": {"agree": 3, "disagree": 0}, "on_each_pair's_order": {"agree": 0, "disagree": 0, "too_close_to_tell": 3}, "mean_difference": -0.147, "mean_absolute_difference_as_percent_of_the_mean_size": 38.3, "mean_absolute_difference_in_changes_between_members_as_percent_of_their_mean_size": null}}}]}